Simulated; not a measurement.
{"reaction": "CoCl2 + H2O2 → Co(OOH)Cl + HCl", "what": "Protolysis in the gas: the OOH of H2O2 takes the place of Cl on Co, and that leaves with its H.", "about": "One reaction of two uncharged molecules in the gas. The first is a precursor for atomic layer or chemical vapour deposition, a fragment of one or the product of its earlier exchanges, and the other a co-reactant, etchant, by-product or radical that it may meet. Such reactions run where doses overlap, and are only analogues of those on a surface. The reaction was listed by rule, so the same pair may react faster in another way, and its molecules may never have been made. Each is taken as a monomer, though some, such as BH3 and many of Al's, dimerise. Formulas show which atoms are joined, and no multiple bonds.", "method": {"program": "PySCF 2.15.1, in Gaussian basis sets with density fitting. Elements beyond Kr have scalar-relativistic core potentials, and lighter ones no relativity.", "search": "The learned potential OrbMol-v2 searched each molecule's shapes, conformers and spins. It sought the path from random guesses with the bonds half made, and by drawing the free molecules together, and followed each saddle down on both sides. Isomers of one complex are taken to interconvert freely.", "structures": "The lowest few forms of each molecule and the lowest path's saddles were relaxed in ωB97X-D3(BJ), in def2-TZVP with def2-SVP on C and H. So were that path's intermediates, and the reactants' complex and the deepest one where the potential binds them by over 34 kJ/mol, in one whole spin. That functional also gave the harmonic vibrations (by finite differences), the dipoles, the Mayer bond orders and the Hirshfeld charges, whose free atoms are spherical, spin-restricted Hartree–Fock ones.", "energies": "Single points on those structures in def2-TZVPD, with no counterpoise correction. ωB97M-V is the main method, and each molecule has the spin that is lowest in it. Open shells are unrestricted, and so is a singlet saddle, pair's complex or molecule with a partly filled d shell, where ωB97X-D3(BJ) finds that lower. Those states were tested for stability only in that functional, from which the others start. The d⁰ molecules of Cr, Ru and Os were tested too, unless a doubt says otherwise, but are taken as open shells only where all four functionals prefer that by 8 kJ/mol or more, since exact exchange favours it. Other singlet molecules are restricted and untested. r²SCAN has no exact exchange, and usually puts barriers too low. Spin–orbit coupling is left out, but for the levels of free O, OH and halogen atoms, which are from separate first-order PBE0 runs in our DFT code.", "thermal_terms": "Ideal gases at 1 bar, of rigid rotors with unscaled harmonic vibrations, each in one conformer. The entropy of modes under about 100 cm⁻¹ is damped by Grimme's formula. All the methods share these terms.", "rates": "Transition-state theory from the free reactants over each saddle, with Eckart's tunnelling. That is in series with their meeting, as hard spheres 5 Å across, and with the products' parting, by detailed balance with such a meeting (or for a single product, with its falling apart at kT/h). They're forward rates, in the limit of high pressure, with any complex in a steady state. An error of 10 kJ/mol changes one eightfold at 300 °C. The shared entropies' error can be tenfold too, and isn't in the spread."}, "known_errors": ["Against measurements on small molecules, ωB97M-V missed three of our five marks. Its reaction enthalpies are off by 7 kJ/mol on average (8%) in 27 cases with no transition metal, which passed, and by 20 (24%) in 14 with one, which missed. Its 16 rates of abstraction are off threefold on average, which passed. Its 12 other rates are off twentyfold, and their changes between like cases by 106%, which missed. The worst are its only two of transition metals: Ti(NMe2)4 with NH3 is ten million times too slow, for no known reason, and Fe(CO)4 with H2, which changes spin, 20,000 times too fast. Its 20 activation energies are off by 7 kJ/mol (42%), which missed. In that order CCSD(T), which lacks that Ti case, is off by 6%, 16%, elevenfold, eightfold and 21%. Four more cases have no calculated rate. Nearly all the rates are of silanes and germanes, and none is of Mo, W, Ru, Rh or Ir, nor of an exchange between centres, a silylation, an addition to an oxo or a transfer of O.", "In 47 random cases with a rate, most of them small, a separate search from other random starts gave one over ten times higher in 1 (2%), by 300,000 times, and over ten times lower in 2.", "DFT refines only the potential's lowest saddle for a stage, unless that fails. "], "molecules": {"CoCl2": {"spin": "quartet", "reacting_bonds": ["Co–Cl 2.09 Å, order 1.13"], "charges_e": ["Co +0.44"], "dipole_D": 0.0, "symmetry_number": 2}, "H2O2": {"spin": "singlet", "reacting_bonds": ["H–O 0.97 Å, order 0.98"], "dipole_D": 1.85, "symmetry_number": 2}, "Co(OOH)Cl": {"spin": "quartet", "reacting_bonds": ["Co–O 1.81 Å, order 0.82; summed over that group's 2 donor atoms, 1.10"], "charges_e": ["Co +0.46"], "dipole_D": 2.63, "symmetry_number": 1}, "HCl": {"spin": "singlet", "reacting_bonds": ["H–Cl 1.28 Å, order 0.99"], "dipole_D": 1.26, "symmetry_number": 1}}, "reaction_enthalpy_at_298_K_kJ_mol": {"ωB97M-V": 49.7, "PW6B95-D3(BJ)": 49.1, "PBE0-D3(BJ)": 52.0, "r²SCAN-D4": 34.9, "range": "17.1 kJ/mol, 37% of their mean size", "signs": "agree"}, "of_which_zero_point_kJ_mol": -11.4, "reaction_entropy_at_298_K_J_mol_K": 7.0, "ωB97M-V_reaction_free_energy_at_1_bar_kJ_mol": {"100 °C": 47.0, "200 °C": 46.1, "300 °C": 45.0, "400 °C": 43.8}, "paths": [{"whole_spin": "quartet", "tries": 80, "path": "The lowest found. A lower one may exist.", "stages": [{"no_barrier": "On the potential the free products can fall together into the reactants' complex with no barrier. ωB97X-D3(BJ) single points at 20 places on that approach, from +1 to -144 kJ/mol over those molecules in their lowest spins, show none over 4 kJ/mol, though one between two of them wouldn't show, and that functional and basis tend to bind more than ωB97M-V does."}], "lowest_complexes_found": [{"what": "the reactants' complex", "enthalpy_over_the_free_reactants_at_298_K_kJ_mol": {"ωB97M-V": -72.4, "PW6B95-D3(BJ)": -70.0, "PBE0-D3(BJ)": -73.5, "r²SCAN-D4": -72.9, "range": "3.5 kJ/mol, 5% of their mean size", "signs": "agree"}, "entropy_at_298_K_J_mol_K": -127.4, "parting": ["Co–Cl 2.17 Å, order 0.91", "H–O 0.98 Å, order 0.93"], "forming": ["Co–O 2.11 Å, order 0.31", "H–Cl 2.27 Å, order 0.10"], "charge_on_the_first_reactants_atoms_e": -0.15, "spin_on_them": 2.94}]}], "rates": {"no_saddle": "The methods enter only by the reaction's free energy, so their agreement says nothing of the rate's error.", "°C": [100, 200, 300, 400], "log10_rate_constant_cm3_per_molecule_and_s": {"ωB97M-V": [-16.0, -14.4, -13.4, -12.7], "PW6B95-D3(BJ)": [-15.9, -14.4, -13.3, -12.6], "PBE0-D3(BJ)": [-16.3, -14.7, -13.6, -12.8], "r²SCAN-D4": [-13.9, -12.8, -12.0, -11.5], "range": [2.4, 1.9, 1.6, 1.3]}, "ωB97M-V_log10_chance_per_collision": [-6.6, -5.1, -4.1, -3.4], "ωB97M-V_limited_at_300_°C_by": "the products' parting, so this is only a ceiling, and the need to line up can make the real rate far lower"}, "run_times": ["search over shapes, conformers and spins, with the learned potential OrbMol-v2, 4 runs (2 to 5 atoms): 10 to 20 s each on 4 vCPUs (AMD EPYC, Intel Xeon).", "ωB97X-D3(BJ) relaxations and vibrations, and single points in four functionals, in PySCF, 2 runs (3 to 5 atoms): 1,022 to 1,835 s each on 16 vCPUs (AMD EPYC).", "ωB97X-D3(BJ) relaxations and vibrations, and single points in four functionals, in PySCF, 2 runs (2 to 4 atoms): 8 to 23 s each on 4 vCPUs (AMD EPYC).", "search for a reaction's path, with the learned potential OrbMol-v2 (7 atoms): 213 s on 16 vCPUs (AMD EPYC).", "ωB97X-D3(BJ) single points along a path, in PySCF (7 atoms): 2,000 s on 8 vCPUs (AMD EPYC).", "ωB97X-D3(BJ) relaxation of a complex, its vibrations, and single points in four functionals, in PySCF (7 atoms): 1,137 s on 8 vCPUs (AMD EPYC).", "CCSD(T) in a triple-zeta basis, and MP2 in that and a quadruple-zeta one, in PySCF, 2 runs (3 to 5 atoms): 379 to 1,305 s each on 8 vCPUs (AMD EPYC, Intel Xeon).", "CCSD(T) in a triple-zeta basis, and MP2 in that and a quadruple-zeta one, in PySCF, 2 runs (2 to 4 atoms): 4 to 10 s each on 4 vCPUs (AMD EPYC)."]}